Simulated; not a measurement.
{"material": "Pnma Sr₂Sn(001) on Cmc2₁ ZrGeTe₄(010)", "family": "junctions of semiconductors and insulators", "design": {"substrate": "ZrGeTe4", "film": "Sr2Sn", "fit": 1}, "method": "One abrupt interface between two stoichiometric slabs in vacuum, at 0 K, with the film strained to the substrate. Indices are on the axes of each space group's standard setting. Each crystal was relaxed beforehand in r²SCAN+rVV10 in VASP. The learned potential PET-MAD ranked its faces and endings, and with D3 chose the arrangement, and but for magnetic metals and some other magnets set the film's thinning and inner displacements and each slab's far face, which DFT holds as they are. r²SCAN+rVV10 in our DFT code (PAW, 480 eV, dipole correction) relaxed up to 6 Å on each side of the interface, and the same atoms of each slab alone, for up to three pairs of endings. The values are those of the pair with the highest work of separation less the cost of its two cuts, which is the potential's less what the bare slabs gain in DFT. Band edges are those of the unstrained bulk crystals in HSE06, plus any spin–orbit shift from r²SCAN in VASP, lined up by the atoms' potentials in each slab's middle, and followed to the interface along any field there.", "check_against_measurements": {"summary": "The valence offsets were compared with published measurements on 103 pairs, whatever face was measured, and the conduction offsets on 40, many of them derived from measured gaps. They were 0.91 and 0.93 eV off (root mean square). Half of the valence offsets were within 0.38 eV, but 19 missed by over 1 eV, and the worst by 3.9 eV. Sorted afterwards, those with a face that is said to be made neutral by a partly filled plane, or with a warning of a field, did no better than predicting no change, and those with a gap of over 6 eV were about 1.2 eV off. The work and the dipole are unchecked. About a fifth of the library was added after this comparison: most of its magnets, ordered alloys and semimetals, every crystal of over 24 atoms, and those with Pr, Nd or a noble gas.", "properties": {"valence offset": {"bar": "missed, with a mean error in a change of 0.92 eV, against a bar of 0.35 and 1.76 for predicting no change", "least_change_taken_as_resolved": "0.95 eV"}, "conduction offset": {"bar": "missed, with a mean error in a change of 0.70 eV, against a bar of 0.35 and 1.42 for predicting no change", "least_change_taken_as_resolved": "0.95 eV"}}}, "known_limit": "Our DFT code often warns that a k-mesh, which is shifted off Γ, lacks the crystal's symmetry. For 107 bulk crystals with that warning, the HSE06 gaps were within 0.1 eV of VASP's. Its effect on the slabs is untested.", "warnings": ["Spin–orbit coupling may close or invert ZrGeTe₄'s gap, which these edges don't allow for, so they may be out by a few tenths of an eV.", "Nothing tests how far the two crystals would react in time, or whether this interface could be grown. Other faces, endings or oxygen contents can give very different values."], "caution": "Some of these results are doubtful; see the notes after them.", "substrate": {"formula": "ZrGeTe4", "space_group": "Cmc2_1", "lattice_lengths_A": [3.995, 16.255, 11.091], "face": "(010)", "cells_in_the_ending": 1, "outer_planes_before_relaxing": "Te, Te at 1.3 Å, Te at 1.7 Å, Zr at 2.2 Å", "on_the_relaxed_bare_face": "each element's outermost atom lies at a depth of 0.0 Å for Te, 2.2 Å for Zr and 3.4 Å for Ge", "hse06_gap_eV": 0.64, "r2scan_rvv10_gap_without_spin_orbit_coupling_eV": 0.45, "spin_orbit_coupling_included": true, "bare_ionisation_energy_eV": 4.75, "bare_electron_affinity_eV": 4.12}, "film": {"formula": "Sr2Sn", "space_group": "Pnma", "lattice_lengths_A": [8.388, 5.35, 10.078], "face": "(001)", "cells_in_the_ending": 1, "outer_planes_before_relaxing": "Sr, Sn at 0.7 Å, Sr at 1.1 Å, Sr at 2.6 Å", "on_the_relaxed_bare_face": "each element's outermost atom lies at a depth of 0.0 Å for Sr and 0.8 Å for Sn", "note": "The lattice lengths are the unstrained crystal's, and the bare levels the strained film's.", "hse06_gap_eV": 0.53, "r2scan_rvv10_gap_without_spin_orbit_coupling_eV": 0.47, "spin_orbit_coupling_included": true, "bare_ionisation_energy_eV": 2.67, "bare_electron_affinity_eV": 2.14}, "fit": "2 cells of Sr₂Sn(001) on 2 of ZrGeTe₄(010), with [100] along [100], in 88.6 Å² and 132 atoms; the film is strained by +3.6% and −4.7% in the plane and +0.3% along its normal", "values": {"valence_offset_eV": -0.14, "conduction_offset_eV": -0.25, "work_of_separation_J_per_m2": 0.93, "shortest_distance_across_A": 2.86, "interface_dipole_eV": -2.22, "alignment": "between types I and II, as the two valence edges are nearly level"}, "standard_errors": {}, "definitions": {"valence_offset_eV": "The film's valence edge less the substrate's.", "conduction_offset_eV": "The film's conduction edge less the substrate's.", "work_of_separation_J_per_m2": "The energy to part the interface into two relaxed slabs, with the film still strained.", "shortest_distance_across_A": "The shortest distance between an atom of the substrate and one of the film.", "interface_dipole_eV": "How far joining raises the film's levels against the substrate's, from where a common vacuum level puts them."}, "search": ["the learned potential PET-MAD, with D3's dispersion, relaxed 32 placings, and has a work of separation of 0.98 J/m² for this one", "ZrGeTe₄ ends, before relaxing and in one cell of its face, in Te, Te at 1.3 Å, Te at 1.7 Å, Zr at 2.2 Å", "Sr₂Sn ends, before relaxing and in one cell of its face, in Sr, Sn at 0.7 Å, Sr at 1.1 Å, Sr at 2.6 Å"], "other_endings": [], "bonding": "shortest distance across 2.86 Å (Sn–Te, the film's atom first); contacts within 1.17 times their covalent radii and 0.7 Å of both atoms' shortest: Sn–Te 1.1 per nm² at 2.86 Å, Sr–Te 10.2 per nm² at 3.09–3.69 Å", "structure": {"cell_A": [[7.99, 0.0, 0.0], [0.0, 11.091, 0.0], [0.0, 0.0, 64.0]], "symbols": "Te Te Te Zr Te Ge Ge Te Zr Te Te Te Te Te Te Zr Te Ge Ge Te Zr Te Te Te Te Te Te Zr Te Ge Ge Te Zr Te Te Te Te Te Te Zr Te Ge Ge Te Zr Te Te Te Te Te Te Zr Te Ge Ge Te Zr Te Te Te Te Te Te Zr Te Ge Ge Te Zr Te Te Te Sr Sn Sr Sr Sn Sr Sr Sn Sr Sr Sn Sr Sr Sn Sr Sr Sn Sr Sr Sn Sr Sr Sn Sr Sr Sn Sr Sr Sn Sr Sr Sn Sr Sr Sn Sr Sr Sn Sr Sr Sn Sr Sr Sn Sr Sr Sn Sr Sr Sn Sr Sr Sn Sr Sr Sn Sr Sr Sn Sr", "substrate_atoms": 72, "positions_from_the_learned_potential_A": [[4.0, 10.73, 7.58], [4.0, 2.08, 8.82], [1.99, 8.04, 9.18], [2.0, 0.02, 9.7], [2.0, 4.7, 10.82], [3.99, 7.69, 10.94], [2.0, 2.13, 11.62], [4.0, 10.26, 11.74], [4.0, 5.55, 12.85], [4.0, 2.52, 13.37], [2.0, 7.61, 13.7], [2.0, 5.22, 15.03], [2.0, 10.76, 15.63], [2.0, 2.07, 16.96], [0.0, 8.07, 17.29], [4.0, 0.01, 17.81], [0.0, 4.7, 18.94], [2.0, 7.66, 19.04], [0.0, 2.12, 19.74], [2.0, 10.24, 19.84], [2.0, 5.55, 20.98], [2.0, 2.52, 21.49], [4.0, 7.61, 21.83], [4.0, 5.22, 23.16], [4.0, 10.76, 23.75], [4.0, 2.07, 25.09], [2.0, 8.07, 25.42], [2.0, 11.08, 25.92], [1.99, 4.73, 27.16], [3.99, 7.7, 27.2], [1.99, 2.14, 27.83], [4.0, 10.27, 27.94], [4.01, 5.55, 29.22], [4.11, 2.46, 29.52], [1.96, 7.72, 29.88], [2.05, 4.45, 31.19], [0.01, 10.73, 7.58], [0.0, 2.08, 8.82], [5.99, 8.04, 9.18], [5.99, 0.02, 9.7], [5.99, 4.7, 10.82], [7.99, 7.69, 10.94], [5.99, 2.13, 11.62], [0.0, 10.26, 11.74], [7.99, 5.55, 12.85], [7.99, 2.52, 13.37], [5.99, 7.61, 13.7], [5.99, 5.22, 15.03], [5.99, 10.76, 15.63], [5.99, 2.07, 16.96], [4.0, 8.07, 17.29], [7.99, 0.01, 17.81], [4.0, 4.7, 18.94], [5.99, 7.66, 19.04], [4.0, 2.12, 19.74], [5.99, 10.24, 19.84], [5.99, 5.55, 20.98], [5.99, 2.52, 21.49], [7.99, 7.61, 21.83], [7.99, 5.22, 23.16], [7.99, 10.76, 23.75], [7.99, 2.07, 25.09], [5.99, 8.07, 25.42], [5.99, 11.07, 25.88], [6.02, 4.69, 27.19], [7.98, 7.67, 27.22], [6.05, 2.04, 27.75], [7.99, 10.26, 27.93], [0.02, 5.53, 29.24], [7.93, 2.41, 29.6], [6.0, 7.7, 29.61], [5.94, 5.29, 31.71], [2.79, 3.95, 56.42], [1.16, 1.18, 55.58], [5.83, 1.17, 55.57], [0.24, 3.95, 53.9], [4.92, 3.94, 53.71], [2.91, 1.17, 52.76], [6.87, 1.18, 51.52], [0.98, 3.95, 50.66], [4.34, 3.95, 50.39], [1.7, 1.17, 48.87], [5.06, 1.18, 48.6], [7.17, 3.95, 47.75], [3.17, 3.95, 46.47], [1.07, 1.18, 45.61], [5.7, 1.17, 45.34], [0.35, 3.95, 43.82], [4.98, 3.94, 43.55], [2.88, 1.17, 42.69], [6.87, 1.18, 41.41], [0.98, 3.95, 40.55], [4.34, 3.95, 40.29], [1.7, 1.17, 38.77], [5.06, 1.18, 38.5], [7.17, 3.95, 37.64], [3.14, 4.02, 36.51], [1.27, 1.34, 35.53], [5.99, 1.03, 35.2], [0.31, 4.0, 33.72], [4.86, 3.76, 33.89], [3.09, 1.15, 32.45], [2.79, 9.5, 56.42], [1.16, 6.72, 55.58], [5.83, 6.71, 55.57], [0.24, 9.49, 53.9], [4.92, 9.49, 53.71], [2.91, 6.72, 52.76], [6.87, 6.72, 51.52], [0.98, 9.49, 50.66], [4.34, 9.49, 50.39], [1.7, 6.72, 48.87], [5.06, 6.72, 48.6], [7.17, 9.49, 47.75], [3.17, 9.49, 46.47], [1.07, 6.72, 45.61], [5.7, 6.72, 45.34], [0.35, 9.49, 43.82], [4.98, 9.49, 43.55], [2.88, 6.71, 42.69], [6.87, 6.72, 41.41], [0.98, 9.49, 40.55], [4.34, 9.49, 40.29], [1.7, 6.72, 38.77], [5.06, 6.72, 38.5], [7.17, 9.49, 37.64], [2.96, 9.56, 36.22], [1.06, 6.78, 35.52], [5.77, 6.76, 35.28], [7.67, 8.48, 32.33], [4.9, 9.57, 33.68], [3.27, 6.92, 32.76]], "relaxed_positions_A": [[4.0, 10.73, 7.58], [4.0, 2.08, 8.82], [1.99, 8.04, 9.18], [2.0, 0.02, 9.7], [2.0, 4.7, 10.82], [3.99, 7.69, 10.94], [2.0, 2.13, 11.62], [4.0, 10.26, 11.74], [4.0, 5.55, 12.85], [4.0, 2.52, 13.37], [2.0, 7.61, 13.7], [2.0, 5.22, 15.03], [2.0, 10.76, 15.63], [2.0, 2.07, 16.96], [0.0, 8.07, 17.29], [4.0, 0.01, 17.81], [0.0, 4.7, 18.94], [2.0, 7.66, 19.04], [0.0, 2.12, 19.74], [2.0, 10.24, 19.84], [2.0, 5.55, 20.98], [2.0, 2.52, 21.49], [4.0, 7.61, 21.83], [4.0, 5.22, 23.16], [4.0, 10.76, 23.75], [4.0, 2.07, 25.09], [2.0, 8.07, 25.42], [2.0, 11.09, 25.93], [2.01, 4.74, 27.2], [3.98, 7.67, 27.19], [1.99, 2.14, 27.89], [4.0, 10.26, 27.94], [3.99, 5.56, 29.27], [4.12, 2.48, 29.58], [1.97, 7.75, 29.92], [2.06, 4.45, 31.26], [0.01, 10.73, 7.58], [0.0, 2.08, 8.82], [5.99, 8.04, 9.18], [5.99, 0.02, 9.7], [5.99, 4.7, 10.82], [7.99, 7.69, 10.94], [5.99, 2.13, 11.62], [0.0, 10.26, 11.74], [7.99, 5.55, 12.85], [7.99, 2.52, 13.37], [5.99, 7.61, 13.7], [5.99, 5.22, 15.03], [5.99, 10.76, 15.63], [5.99, 2.07, 16.96], [4.0, 8.07, 17.29], [7.99, 0.01, 17.81], [4.0, 4.7, 18.94], [5.99, 7.66, 19.04], [4.0, 2.12, 19.74], [5.99, 10.24, 19.84], [5.99, 5.55, 20.98], [5.99, 2.52, 21.49], [7.99, 7.61, 21.83], [7.99, 5.22, 23.16], [7.99, 10.76, 23.75], [7.99, 2.07, 25.09], [5.99, 8.07, 25.42], [6.0, 11.07, 25.9], [6.02, 4.69, 27.25], [7.98, 7.66, 27.22], [6.05, 2.03, 27.79], [8.0, 10.25, 27.93], [0.05, 5.52, 29.28], [7.92, 2.43, 29.66], [6.01, 7.69, 29.64], [5.91, 5.31, 31.83], [2.78, 3.96, 56.49], [1.15, 1.19, 55.66], [5.82, 1.17, 55.65], [0.23, 3.95, 53.98], [4.9, 3.95, 53.79], [2.9, 1.18, 52.84], [6.85, 1.19, 51.59], [0.97, 3.96, 50.74], [4.33, 3.96, 50.47], [1.69, 1.18, 48.95], [5.05, 1.19, 48.68], [7.15, 3.96, 47.82], [3.16, 3.96, 46.54], [1.06, 1.18, 45.68], [5.69, 1.18, 45.42], [0.34, 3.96, 43.89], [4.97, 3.95, 43.63], [2.86, 1.18, 42.77], [6.85, 1.19, 41.49], [0.97, 3.96, 40.63], [4.33, 3.96, 40.36], [1.69, 1.18, 38.84], [5.05, 1.19, 38.58], [7.15, 3.96, 37.72], [3.13, 4.04, 36.62], [1.25, 1.31, 35.58], [5.98, 1.03, 35.3], [0.31, 4.0, 33.77], [4.85, 3.74, 33.98], [3.1, 1.13, 32.49], [2.78, 9.5, 56.49], [1.15, 6.73, 55.66], [5.82, 6.72, 55.65], [0.23, 9.5, 53.98], [4.9, 9.5, 53.79], [2.9, 6.72, 52.84], [6.85, 6.73, 51.59], [0.97, 9.5, 50.74], [4.33, 9.5, 50.47], [1.69, 6.73, 48.95], [5.05, 6.73, 48.68], [7.15, 9.5, 47.82], [3.16, 9.5, 46.54], [1.06, 6.73, 45.68], [5.69, 6.73, 45.42], [0.34, 9.5, 43.89], [4.97, 9.5, 43.63], [2.86, 6.72, 42.77], [6.85, 6.73, 41.49], [0.97, 9.5, 40.63], [4.33, 9.5, 40.36], [1.69, 6.73, 38.84], [5.05, 6.73, 38.58], [7.15, 9.5, 37.72], [2.97, 9.55, 36.35], [1.07, 6.8, 35.57], [5.76, 6.76, 35.36], [7.61, 8.45, 32.34], [4.9, 9.58, 33.78], [3.23, 6.96, 32.8]], "largest_force_eV_per_A": 0.018}, "notes_on_the_results": {"warnings": ["The joined cell has next to no gap in r²SCAN, so the offsets depend on how the states there are filled.", "The joined cell has rearranged, moving an atom of Sr in Sr₂Sn by 1.9 Å, and another search could end elsewhere."]}, "run_times": ["structure search with the learned potential PET-MAD and D3 (132 atoms): 202 s on 16 vCPUs (AMD EPYC).", "r²SCAN+rVV10 potentials and edges of a bulk crystal in our DFT code, 2 runs (12 atoms): 5 to 12 s each on 16 vCPUs (AMD EPYC).", "HSE06 band edges of a bulk crystal in our DFT code, 2 runs (12 atoms): 15 to 29 s each on 16 vCPUs (AMD EPYC, Intel Xeon).", "r²SCAN+rVV10 relaxation of a slab in our DFT code, 3 runs (60 to 132 atoms): 68 to 468 s each on 16 vCPUs (AMD EPYC).", "r²SCAN+rVV10 single point of a slab in our DFT code, 3 runs (60 to 132 atoms): 31 to 378 s each on 16 vCPUs (AMD EPYC, Intel Xeon)."]}